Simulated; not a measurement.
{"subject": "Segregation of Cu to the Σ19 (331)[1-10] symmetric tilt boundary of Al (fcc)", "series": ["Guests at the Σ19 (331)[1-10] symmetric tilt boundary of Al (fcc), in which the guest changes", "Cu at the grain boundaries of Al (fcc), in which the boundary changes", "Cu at the Σ19 (331)[1-10] symmetric tilt boundary of fcc metals, in which the host changes"], "method": "Plane-wave PAW r²SCAN, at a cutoff of 450 eV, with no spin–orbit coupling, zero-point energy or entropy. The periodic cell has 150 sites and one guest for every 0.87 nm² of the boundary, 9.4 Å from its images. Its size is fixed, and its second boundary, whose atoms are held, is 14.2 Å away. The learned potential PET-MAD proposed forms at the boundary from 20 starts. r²SCAN relaxed 8 of those forms, mostly the likeliest to be lowest. The perfect crystal, in a cell of 256 sites, was searched likewise. The starts had the guest both on sites and in holes, and an atom that it replaces goes to the perfect crystal. A guest beside a vacancy wasn't tried, and a large one may lie lower there. Relaxations ran to 0.015 eV/Å, looser than the program's default, on 4 k-points with a Gaussian smearing of 0.25 eV. Each energy is a single point on 22 k-points, at a smearing of 0.15 eV, with a search for lower electronic states, extrapolated to no smearing. In those the program solves a few k-points and interpolates to the rest, which isn't its default, and the search's trials take a coarser mesh. The other cells' meshes are about as dense. The other methods are such single points on r²SCAN's lowest structures, scaled to their own volume of Al: PBEsol (360 eV, lengths × 1.0048) and RPBE (360 eV, lengths × 1.0177). Neighbours are an element's atoms up to 1.25 times as far as its nearest. A Bader charge is left out where the program warned that the basins are ill-defined. A segregation energy is a form's energy less that of the guest's lowest form in the perfect crystal, so a negative one means that the boundary binds it. Whether the guest would dissolve or precipitate isn't tested.", "known_errors": "In our tests on 14 cases in metals, twice the area moved the lowest segregation energy by 0.04 eV on average (6% of the mean size, and at most 0.20 eV), and the change in the work of separation by 0.05 eV on average (5% of the mean size, and at most 0.39 eV). Harder searches on other potentials found a form over 0.05 eV lower, in the bulk or at the boundary, in none of 40 random cases, and on the faces in 1 of 40.", "lab_check": "This sort missed its lab check, of segregation energies in metals. Differences between guests' enthalpies in one metal were off by 0.43 eV, or 139% of their measured size. The median of three of our higher-energy boundaries stood for a polycrystal. Ours is the lowest site's energy at 0 K, while a measurement is made hot, and averages over many sites.", "clean_boundary": {"method": "r²SCAN", "crystal": "fcc", "sigma": 19, "disorientation_deg": 26.53, "energy_J_m2": 0.6, "excess_volume_A": 0.47, "work_of_separation_J_m2": 1.59, "roomiest_hole_radius_A": 2.24, "roomiest_hole_radius_in_the_bulk_A": 2.0, "repeat_in_coincidence_cells": 1, "found_by": "A search of 1,290 trials on interatomic potentials, ranked by the learned PET-MAD, varied the grains' slide, the boundary's number of atoms and its repeat, at the crystal's composition. r²SCAN relaxed the lowest candidates, and this is the lowest of those that ended soundly, or the simplest that ties with it. Another form lies within 3% of its energy."}, "in_the_perfect_crystal": [{"form": "in place of Al", "r²SCAN": {"site_without_the_guest": {"neighbours": "12 Al at a mean 2.82 Å", "Voronoi_volume_A3": 15.9}, "guest_to_neighbours_A": {"Al": [2.78, 2.78, 2.78, 2.78, 2.78, 2.78, 2.78, 2.78, 2.78, 2.78, 2.78, 2.78]}, "guest_Voronoi_volume_A3": 15.2, "largest_move_of_the_host_A": 0.04, "guest_Bader_charge_e": -0.78}}, {"form": "interstitial", "r²SCAN": {"nearest_site_of_the_clean_cell_A": 1.99, "guest_to_neighbours_A": {"Al": [2.3, 2.3, 2.3, 2.3, 2.3, 2.3]}, "guest_Voronoi_volume_A3": 12.1, "largest_move_of_the_host_A": 0.31, "guest_Bader_charge_e": -3.14, "above_the_lowest_eV": 1.73}}], "at_the_boundary": [{"form": "interstitial, on the plane", "such_places_per_nm2": 5.75, "r²SCAN": {"nearest_site_of_the_clean_cell_A": 2.06, "guest_to_neighbours_A": {"Al": [2.36, 2.36, 2.52, 2.52, 2.53, 2.53, 2.66, 2.67]}, "guest_Voronoi_volume_A3": 13.9, "largest_move_of_the_host_A": 0.32, "guest_Bader_charge_e": -2.47, "segregation_energy_eV": -0.35}}, {"form": "in place of Al, 1.3 Å from the plane", "such_places_per_nm2": 11.5, "r²SCAN": {"site_without_the_guest": {"neighbours": "10 Al at a mean 2.79 Å", "Voronoi_volume_A3": 16.9}, "guest_to_neighbours_A": {"Al": [2.49, 2.54, 2.6, 2.6, 2.74, 2.75, 2.75, 2.76, 2.85, 2.86]}, "guest_Voronoi_volume_A3": 14.9, "largest_move_of_the_host_A": 0.25, "segregation_energy_eV": -0.24}}, {"form": "in place of Al, 3.0 Å from the plane (the tightest site)", "such_places_per_nm2": 11.5, "r²SCAN": {"site_without_the_guest": {"neighbours": "12 Al at a mean 2.83 Å", "Voronoi_volume_A3": 16.0}, "guest_to_neighbours_A": {"Al": [2.66, 2.67, 2.72, 2.73, 2.74, 2.79, 2.8, 2.8, 2.81, 2.82, 2.82, 3.11]}, "guest_Voronoi_volume_A3": 15.2, "largest_move_of_the_host_A": 0.14, "segregation_energy_eV": 0.0}}, {"form": "in place of Al, 3.9 Å from the plane", "such_places_per_nm2": 11.5, "r²SCAN": {"site_without_the_guest": {"neighbours": "12 Al at a mean 2.84 Å", "Voronoi_volume_A3": 16.1}, "guest_to_neighbours_A": {"Al": [2.65, 2.69, 2.69, 2.71, 2.72, 2.72, 2.76, 2.77, 2.88, 2.89, 3.02, 3.04]}, "guest_Voronoi_volume_A3": 15.3, "largest_move_of_the_host_A": 0.13, "guest_Bader_charge_e": -0.88, "segregation_energy_eV": 0.03}}, {"form": "near a site of Al, whose atom it has pushed into a hole, 2.6 Å from the plane", "such_places_per_nm2": 11.5, "r²SCAN": {"site_without_the_guest": {"neighbours": "11 Al at a mean 2.86 Å", "Voronoi_volume_A3": 17.7}, "guest_off_that_site_A": 0.71, "guest_to_neighbours_A": {"Al": [2.38, 2.44, 2.53, 2.55, 2.64, 2.67, 2.75, 2.82, 2.97]}, "guest_Voronoi_volume_A3": 14.4, "largest_move_of_the_host_but_for_the_pushed_atom_A": 0.33, "segregation_energy_eV": 0.08}}, {"form": "in place of Al, on the plane (the roomiest site)", "such_places_per_nm2": 5.75, "r²SCAN": {"site_without_the_guest": {"neighbours": "12 Al at a mean 2.92 Å", "Voronoi_volume_A3": 17.8}, "guest_to_neighbours_A": {"Al": [2.78, 2.78, 2.8, 2.81, 2.81, 2.81, 2.88, 2.88, 2.88, 2.88, 3.0, 3.01]}, "guest_Voronoi_volume_A3": 16.7, "largest_move_of_the_host_A": 0.12, "segregation_energy_eV": 0.3}}], "lowest_form": {"segregation_energy_eV": {"r²SCAN": -0.35, "PBEsol": -0.4, "RPBE": -0.29}, "agreement": "The methods agree on the sign. In r²SCAN, PBEsol and RPBE the boundary binds the guest. They span 0.11 eV, or 28% of the largest."}, "cohesion": {"method": "The cell is parted at the weakest cut that was found for the clean boundary (others may be as weak) by 13 Å of vacuum, with a dipole correction, and relaxed. The change in the work of separation is the guest's energy on the faces less that in its lowest form at the boundary (Rice and Wang's measure), so a positive one strengthens it and a negative one embrittles it. This is ideal brittle parting, with no plasticity, and it matters only as far as the guest gathers there. r²SCAN relaxed 4 of the potential's forms on the faces.", "lab_check": "This sort passed its lab check, of the sign of a guest's effect on cohesion in metals. Most of those measurements are loose, and the size of the change is unchecked.", "with_the_guest_in_its_lowest_form_on_or_just_under_either_face": {"form": "in place of Al, 0.3 Å beneath the outermost plane of a face", "r²SCAN": {"site_without_the_guest": {"neighbours": "7 Al at a mean 2.79 Å"}, "guest_to_neighbours_A": {"Al": [2.45, 2.55, 2.56, 2.59, 2.6, 2.79, 2.8]}, "largest_move_of_the_host_A": 0.18, "guest_Bader_charge_e": -1.37, "change_in_work_function_eV": 0.05, "segregation_energy_eV": -0.12}, "change_in_work_of_separation_eV_per_guest": {"r²SCAN": 0.23, "PBEsol": 0.28, "RPBE": 0.12}, "at_this_coverage": {"r²SCAN": {"J_m2": 0.04, "percent_of_the_clean_work": 2.7}}, "agreement": "The methods agree on the sign. In r²SCAN, PBEsol and RPBE it raises the work of separation of the boundary. They span 0.16 eV, or 57% of the largest."}, "with_the_guest_left_where_that_cut_finds_it": {"form": "added, 0.5 Å beyond the outermost plane of a face", "r²SCAN": {"guest_to_neighbours_A": {"Al": [2.37, 2.49, 2.5, 2.52, 2.53]}, "largest_move_of_the_host_A": 0.23, "guest_Bader_charge_e": -1.66, "change_in_work_function_eV": 0.06, "segregation_energy_eV": 0.21}, "change_in_work_of_separation_eV_per_guest": {"r²SCAN": 0.56, "PBEsol": 0.57, "RPBE": 0.38}, "at_this_coverage": {"r²SCAN": {"J_m2": 0.1, "percent_of_the_clean_work": 6.5}}, "agreement": "The methods agree on the sign. In r²SCAN, PBEsol and RPBE it raises the work of this parting, which isn't the easiest. They span 0.19 eV, or 33% of the largest."}}, "structure": {"about": "The lowest form at the boundary, relaxed in r²SCAN, in Å, from the guest outwards. The boundary is normal to z.", "cell": [[7.062, -6.156, 0.0], [7.062, 6.156, 0.0], [0.0, 0.0, 28.441]], "atoms": "Cu 0.00 0.00 0.00; Al -0.02 -0.75 -2.24; Al -0.02 -0.75 2.24; Al 1.41 1.61 1.32; Al 1.42 1.61 -1.32; Al -1.44 1.60 -1.32; Al -1.44 1.60 1.32; Al 1.41 -2.26 0.00; Al -1.43 -2.25 0.00; Al 2.82 -0.72 1.99; Al 2.82 -0.72 -1.99; Al -2.86 -0.72 -1.99; Al -2.86 -0.72 1.99; Al -0.01 3.85 0.00; Al 1.40 0.92 -3.97; Al 1.40 0.92 3.97; Al -1.45 0.92 -3.97; Al -1.45 0.92 3.97; Al -0.02 3.24 2.99; Al -0.02 3.24 -2.99; Al 1.41 -2.94 3.02; Al 1.41 -2.94 -3.02; Al -1.45 -2.94 -3.02; Al -1.45 -2.94 3.02; Al -0.02 -4.51 -1.30; Al -0.02 -4.51 1.30; Al 4.22 1.60 1.30; Al 4.22 1.60 -1.30; Al -4.25 1.60 -1.30; Al -4.25 1.60 1.30; Al 4.23 -2.33 0.00; Al -4.25 -2.33 0.00; Al -0.03 -1.35 4.90; Al -0.03 -1.35 -4.90; Al 2.80 3.24 3.01; Al 2.80 3.24 -3.01; Al -2.84 3.24 -3.01; Al -2.84 3.24 3.01; Al 2.80 -1.34 4.83; Al 2.80 -1.34 -4.83; Al -2.86 -1.34 -4.84; Al -2.86 -1.34 4.84; Al 4.22 0.91 3.96; Al 4.22 0.91 -3.96; Al -4.27 0.90 -3.96; Al -4.27 0.90 3.96; Al 5.64 -0.71 1.95; Al 5.64 -0.71 -1.95; Al -5.67 -0.71 -1.95; Al -5.67 -0.71 1.95; Al -0.03 2.54 5.75; Al -0.03 2.55 -5.75; Al -0.03 -5.24 3.94; Al -0.02 -5.24 -3.94; Al 1.38 0.27 6.70; Al 1.38 0.27 -6.70; Al -1.45 0.27 -6.70; Al -1.45 0.27 6.70; Al 2.79 2.55 5.76; Al 2.79 2.55 -5.76; Al -2.86 2.55 -5.76; Al -2.86 2.55 5.76; Al 1.38 -3.62 5.76; Al 1.38 -3.62 -5.76; Al 1.38 4.82 4.82; Al 1.38 4.82 -4.82; Al -1.45 -3.62 -5.76; Al -1.45 -3.62 5.76; Al -1.44 4.82 4.82; Al -1.43 4.82 -4.82; Al -0.04 -2.00 -7.60; Al -0.04 -2.00 7.60; Al 4.20 0.26 6.69; Al 4.20 0.26 -6.69; Al -4.28 0.26 -6.69; Al -4.28 0.26 6.69; Al 2.78 -2.00 7.58; Al 2.78 -2.00 -7.58; Al -2.87 -2.00 -7.58; Al -2.87 -2.00 7.58; Al -0.05 1.88 -8.51; Al -0.05 1.88 8.51; Al 1.37 4.16 7.57; Al 1.37 4.16 -7.57; Al -1.45 4.16 -7.57; Al -1.45 4.16 7.57; Al -0.04 -5.89 -6.69; Al -0.04 -5.89 6.69; Al 2.78 1.89 8.51; Al 2.78 1.89 -8.51; Al -2.87 1.88 -8.52; Al -2.87 1.88 8.52; Al 1.36 -0.39 -9.45; Al 1.36 -0.39 9.45; Al -1.47 -0.39 -9.45; Al -1.47 -0.39 9.45; Al 1.37 -4.28 -8.51; Al 1.36 -4.28 8.51; Al -1.46 -4.28 -8.52; Al -1.46 -4.28 8.52; Al 4.18 -0.40 9.44; Al 4.18 -0.40 -9.44; Al -4.29 -0.40 -9.44; Al -4.29 -0.40 9.44; Al -0.06 -2.64 -10.31; Al -0.06 -2.64 10.31; Al 1.36 3.52 -10.30; Al 1.36 3.52 10.30; Al -1.47 3.52 -10.30; Al -1.47 3.52 10.30; Al 2.77 -2.64 -10.30; Al 2.77 -2.64 10.30; Al -2.88 -2.64 -10.30; Al -2.88 -2.64 10.30; Al -0.05 5.76 9.44; Al -0.05 5.76 -9.44; Al -0.06 1.19 -11.25; Al -0.06 1.19 11.25; Al 2.76 1.19 -11.25; Al 2.76 1.19 11.25; Al -2.89 1.19 -11.26; Al -2.89 1.19 11.26; Al 1.35 -4.97 11.25; Al 1.35 -4.97 -11.25; Al 1.35 -1.01 12.30; Al 1.35 -1.01 -12.30; Al -1.48 -1.01 12.30; Al -1.48 -1.01 -12.30; Al 5.59 1.19 -11.25; Al 5.59 1.19 11.25; Al 4.17 -1.01 12.30; Al 4.17 -1.01 -12.30; Al -4.30 -1.01 12.30; Al -4.30 -1.01 -12.30; Al 1.35 2.84 -12.92; Al 1.35 2.84 12.92; Al -1.48 2.84 -12.92; Al -1.48 2.84 12.92; Al -0.07 5.15 12.30; Al -0.07 5.15 -12.30; Al -0.07 -3.32 -12.92; Al -0.07 -3.32 12.92; Al 2.76 -3.32 -12.92; Al 2.76 -3.32 12.92; Al -2.89 -3.32 -12.92; Al -2.89 -3.32 12.92; Al -0.07 0.62 14.22; Al 2.76 0.62 14.22; Al -2.89 0.62 14.22; Al 5.58 0.62 14.22; Al -5.72 0.62 14.22"}, "run_times": ["relaxations with the learned potential PET-MAD, which propose the guest's sites, 3 runs (150 to 256 atoms): 120 to 190 s each on 16 vCPUs (AMD EPYC, Intel Xeon).", "r²SCAN relaxation, 23 runs (149 to 257 atoms): 61 to 579 s each on 8 vCPUs (AMD EPYC, Intel Xeon).", "r²SCAN single point, with a search for lower electronic states, in the DFT code, 3 runs (256 to 257 atoms): 21 to 31 s each on one H200.", "PBEsol stresses of the perfect crystal, for its lattice, in the DFT code (1 atoms): 4 s on 16 vCPUs (AMD EPYC).", "PBEsol single point, with a search for lower electronic states, in the DFT code, 2 runs (256 atoms): 18 to 21 s each on one H200.", "RPBE stresses of the perfect crystal, for its lattice, in the DFT code (1 atoms): 4 s on 16 vCPUs (AMD EPYC).", "RPBE single point, with a search for lower electronic states, in the DFT code, 2 runs (256 atoms): 20 to 21 s each on one H200.", "r²SCAN single point, with a search for lower electronic states, in the DFT code, 7 runs (150 to 151 atoms): 211 to 370 s each on 16 vCPUs (AMD EPYC, Intel Xeon).", "PBEsol single point, with a search for lower electronic states, in the DFT code, 5 runs (150 to 151 atoms): 14 to 19 s each on one H100.", "RPBE single point, with a search for lower electronic states, in the DFT code, 5 runs (150 to 151 atoms): 14 to 18 s each on one H100.", "r²SCAN single point, with a search for lower electronic states, in the DFT code, 4 runs (150 to 151 atoms): 27 to 29 s each on one H100."]}